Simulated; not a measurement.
{"property": "segregation of a dopant, solute or vacancy to a planar fault", "host": "SiC", "host_structure": "4H", "fault": "double Shockley stacking fault (6,2) on (0 0 0 1)", "guest": "interstitial Na, at a charge of +1", "series": ["Interstitials at the double Shockley stacking fault (6,2) on (0 0 0 1) in 4H-SiC"], "definition": "A segregation energy is that of the cell with the guest at a site, less that with it at the reference, 12.6 Å from the fault's middle. A negative one means that the fault binds the guest. The fault's numbers are Zhdanov's, counted towards the Si face. The cell has a uniform background of opposite charge, and no free carriers. The record is for this charge alone, which needn't be the stable one. The fault is polar: in r²SCAN an electron's potential energy steps by −0.258 eV across it, as the height rises towards the cation face. So a positive guest lies 0.258 eV higher anywhere above the fault, until free carriers screen the step. Its energies are shifted to count from the crystal on the other side, with the repeated cell's own field taken out. Every method takes r²SCAN's step, so they agree more than they otherwise would. ", "method": "r²SCAN in VASP 6.6.1, with plane waves and PAW, in a fixed periodic cell of 288 sites, in which the faults lie 30 Å apart and the guest 10.7 Å from its images. The learned potential PET-MAD, which knows no charge, relaxed 37 starts, in the empty spheres and bonds near the fault and far from it. r²SCAN relaxed every atom from 28 starts, among them the potential's lowest forms, shaken and without symmetry. It took the PAW files C, Si and Na_pv, and our own optimiser moved the atoms. Any Bader charges are critic2's, on VASP's grid, and any moments are within the PAW spheres. The plane waves had a cutoff of 500 eV, with Gaussian smearing of 0.01 eV, and energies are taken to zero width. The k-mesh was 2×2×1, shifted off Γ. Each final structure was run with and without spin, unless it had closed shells and a gap of over 0.4 eV, and the lower state kept. HSE06 and PBEsol repeated the main sites as single points on r²SCAN's structures, at 500 and 500 eV. The structures were scaled by 1.001 for PBEsol, which brings the pure host to that functional's own volume. HSE06 began from r²SCAN's spin, at the one k-point (¼, ¼, ¼) and with a coarser grid for the orbitals, and its energies add r²SCAN's change from those to its own mesh and grid. There is no spin–orbit coupling, and no vibration or temperature. Neighbours are listed out to 2.30 Å, or to 1.22 times the nearest one's distance if that is more. The clean fault's and the perfect crystal's values are from smaller cells, with their own meshes and cutoffs. VASP's warning BRMIX is harmless where it comes from starting a charged cell with neutral atoms' densities.", "known_errors": "No segregation energy has been checked against a measurement. Wider or longer cells moved ten guests' energies by 0.003 eV (3%) on average, and at most by 0.019. A search with about three times the starts, and harder shakes, changed one of 32 cases drawn at random by over 0.01 eV: an interstitial H, by 0.08. None of those guests had a lone pair. Any checks and tests that are quoted were made in another program, our DFT code, on like cells. On 33 cases in semiconductors, the two programs' segregation energies differed on average by 0.005 eV (2%) in r²SCAN and 0.004 (2%) in HSE06, and at most by 0.04 of 1.5 eV.", "sites": [{"height_ang": 0.3, "segregation_energy_eV": {"r2SCAN": 1.529}, "r2SCAN": {"neighbours_ang": "4 C at 1.986, 4 Si at 2.320, 2 Si at 2.325", "bader_charge_e": 0.7, "gap_on_a_mesh_that_misses_the_band_edges_eV": 1.92}}, {"height_ang": -0.31, "segregation_energy_eV": {"r2SCAN": 1.908}, "r2SCAN": {"neighbours_ang": "4 Si at 2.109, 3 C at 2.209, 3 C at 2.219", "bader_charge_e": 0.7, "gap_on_a_mesh_that_misses_the_band_edges_eV": 1.92}}, {"height_ang": -2.21, "segregation_energy_eV": {"r2SCAN": 1.463, "HSE06": 1.449, "PBEsol": 1.382}, "r2SCAN": {"neighbours_ang": "4 C at 1.987, 3 Si at 2.319, 3 Si at 2.325", "bader_charge_e": 0.7, "gap_on_a_mesh_that_misses_the_band_edges_eV": 1.99}}, {"height_ang": 2.21, "segregation_energy_eV": {"r2SCAN": 1.976}, "r2SCAN": {"neighbours_ang": "4 Si at 2.109, 3 C at 2.209, 3 C at 2.218", "bader_charge_e": 0.7, "gap_on_a_mesh_that_misses_the_band_edges_eV": 1.88}}, {"height_ang": 2.82, "segregation_energy_eV": {"r2SCAN": 1.595}, "r2SCAN": {"neighbours_ang": "4 C at 1.987, 3 Si at 2.319, 3 Si at 2.324", "bader_charge_e": 0.7, "gap_on_a_mesh_that_misses_the_band_edges_eV": 1.91}}, {"height_ang": -2.82, "segregation_energy_eV": {"r2SCAN": 1.843}, "r2SCAN": {"neighbours_ang": "4 Si at 2.109, 3 C at 2.209, 3 C at 2.219", "bader_charge_e": 0.7, "gap_on_a_mesh_that_misses_the_band_edges_eV": 2.0}}, {"height_ang": 4.72, "segregation_energy_eV": {"r2SCAN": 2.02}, "r2SCAN": {"neighbours_ang": "4 Si at 2.110, 3 C at 2.207, 3 C at 2.219", "bader_charge_e": 0.7, "gap_on_a_mesh_that_misses_the_band_edges_eV": 1.91}}, {"height_ang": -4.73, "segregation_energy_eV": {"r2SCAN": 1.413, "HSE06": 1.398, "PBEsol": 1.336}, "r2SCAN": {"neighbours_ang": "4 C at 1.986, 4 Si at 2.320, 2 Si at 2.325", "bader_charge_e": 0.7, "gap_on_a_mesh_that_misses_the_band_edges_eV": 2.1}}, {"height_ang": 12.56, "segregation_energy_eV": {"r2SCAN": 0.259}, "r2SCAN": {"neighbours_ang": "3 C at 2.086, 3 Si at 2.188, 3 C at 2.368, 3 Si at 2.473", "bader_charge_e": 0.7, "gap_on_a_mesh_that_misses_the_band_edges_eV": 2.29}}, {"height_ang": -12.61, "role": "the reference", "stands_at_eV": 0.0, "r2SCAN": {"neighbours_ang": "3 C at 2.087, 3 Si at 2.188, 3 C at 2.367, 3 Si at 2.474", "bader_charge_e": 0.7, "gap_on_a_mesh_that_misses_the_band_edges_eV": 2.41}}, {"height_ang": -14.8, "segregation_energy_eV": {"r2SCAN": 1.392}, "r2SCAN": {"neighbours_ang": "4 C at 1.986, 4 Si at 2.321, 2 Si at 2.326", "bader_charge_e": 0.7, "gap_on_a_mesh_that_misses_the_band_edges_eV": 2.38}}, {"height_ang": 14.8, "segregation_energy_eV": {"r2SCAN": 2.03}, "r2SCAN": {"neighbours_ang": "4 Si at 2.110, 3 C at 2.205, 3 C at 2.218", "bader_charge_e": 0.7, "gap_on_a_mesh_that_misses_the_band_edges_eV": 2.37}}], "clean_fault_r2SCAN": {"energy_mJ_per_m2": -1.0, "expansion_along_the_normal_ang": -0.014, "volume_for_each_site_ang3": 10.31}, "perfect_crystal_r2SCAN": {"space_group": "P6_3mc (186)", "unstrained_cell_to_which_the_indices_refer": {"a_ang": 3.076, "b_ang": 3.076, "c_ang": 10.071, "alpha": 90.0, "beta": 90.0, "gamma": 120.0}, "bulk_modulus_at_fixed_shape_and_sites_GPa": 228, "unstrained_gap_on_its_own_denser_mesh_eV": 2.61}, "structures_r2SCAN": {"about": "The atoms are those nearest the guest, in Å from it, with z along the fault's normal.", "cell_ang": [[9.228, -5.328, 0.0], [0.0, 10.655, 0.0], [-1.538, 0.888, 30.199]], "at_a_height_of_-4.73_ang": ["Na 0.000 0.000 0.000", "C 0.002 0.003 -1.985", "C -1.616 0.936 0.675", "C 0.002 -1.867 0.675", "C 1.619 0.936 0.674", "Si 0.002 -1.889 -1.343", "Si -1.636 0.948 -1.343", "Si 1.639 0.947 -1.342", "Si -1.632 -0.942 1.357", "Si 0.002 1.889 1.356", "Si 1.637 -0.942 1.356"], "at_the_reference": ["Na 0.000 0.000 0.000", "C -1.592 -0.919 0.986", "C 0.001 1.840 0.985", "C 1.594 -0.919 0.986", "Si -1.681 -0.971 -1.006", "Si 0.001 1.943 -1.006", "Si 1.683 -0.971 -1.005", "C -1.539 0.889 -1.561", "C 1.542 0.889 -1.561", "C 0.001 -1.779 -1.561", "Si -1.594 0.921 1.652", "Si 1.596 0.922 1.651", "Si 0.001 -1.842 1.652"]}, "run_times": ["r²SCAN relaxation of the perfect crystal, in VASP (8 atoms): 614 s on 16 vCPUs (AMD EPYC).", "r²SCAN relaxation of a fault, with single points of it and of the perfect crystal, in VASP, 2 runs (24 to 40 atoms): 540 to 1,242 s each on 32 vCPUs (AMD EPYC).", "a search of a guest's sites and forms on the learned potential PET-MAD (288 atoms): 416 s on 16 vCPUs (AMD EPYC).", "r²SCAN runs of the wide cell without a guest, in VASP, 2 runs (288 atoms): 882 to 5,371 s each on 32 vCPUs (AMD EPYC, Intel Xeon).", "r²SCAN relaxation and single point of a guest at one site, in VASP, 28 runs (289 atoms): 2,909 to 7,903 s each on 32 vCPUs (AMD EPYC, Intel Xeon).", "HSE06 single points on r²SCAN's structures, in VASP, 3 runs (289 atoms): 2,385 to 3,547 s each on 32 vCPUs (AMD EPYC, Intel Xeon).", "PBEsol search for the perfect crystal's volume, in VASP (8 atoms): 41 s on 16 vCPUs (AMD EPYC).", "PBEsol single points on r²SCAN's structures, in VASP, 3 runs (289 atoms): 474 to 586 s each on 32 vCPUs (AMD EPYC)."]}